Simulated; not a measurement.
{"formula": "PbAl2(SeO3)4", "space_group": "P1", "property": "band gap", "method": {"name": "HSE06, without phonons or spin–orbit coupling, but for the values that name the coupling", "program": "dft", "known_error": "In our tests on 56 compounds of Tl, Pb or Bi, HSE06 without spin–orbit coupling missed the measured gap by 0.5 eV on average, and was usually too wide."}, "notes": ["HSE06's band edges were sought on its k-mesh, at points where the ground state's bands lie at or near their edges, and where its own levels pointed to a narrower gap. So a place that symmetry doesn't fix is usually taken from those bands, and is only rough.", "The change that spin–orbit coupling makes to the gap is from HSE06 made self-consistent with it.", "In our tests on 16 gaps under 4 eV, HSE06 with the coupling was 0.2 eV narrower than measured on average, and it can be 1 eV narrower in an ionic crystal.", "Coordinates of k are in the reciprocal axes of the conventional cell."], "values": {"band_gap_eV": 5.26, "gap_type": "indirect", "valence_top_at": "zone-boundary point k = (0, 0.5, −0.5)", "conduction_bottom_at": "near k = (0.22, 0.39, −0.52)", "least_direct_gap_eV": 5.34, "least_direct_gap_at": "near k = (−0.17, 0.47, 0.44)", "band_gap_with_spin_orbit_eV": 4.82, "least_direct_gap_with_spin_orbit_eV": 4.87}, "structure": {"cell": {"a": 5.118, "b": 6.633, "c": 7.56, "alpha": 93.7, "beta": 91.05, "gamma": 94.69}, "sites": [["Pb", "1a", -0.0053, -0.0006, 0.0008], ["Al", "1a", 0.0765, 0.9873, 0.4883], ["Al", "1a", 0.5768, 0.4879, 0.9863], ["Se", "1a", 0.0647, 0.4347, 0.7331], ["Se", "1a", 0.0938, 0.5408, 0.2418], ["Se", "1a", 0.56, 0.7785, 0.6519], ["Se", "1a", 0.5838, 0.1944, 0.3239], ["O", "1a", 0.0666, 0.7081, 0.4154], ["O", "1a", 0.0871, 0.2677, 0.5576], ["O", "1a", 0.2518, 0.343, 0.8977], ["O", "1a", 0.2877, 0.0595, 0.2912], ["O", "1a", 0.3663, 0.9707, 0.6401], ["O", "1a", 0.4072, 0.6001, 0.1827], ["O", "1a", 0.524, 0.7317, 0.871], ["O", "1a", 0.6435, 0.2468, 0.1074], ["O", "1a", 0.7555, 0.3666, 0.798], ["O", "1a", 0.7861, 0.0041, 0.33], ["O", "1a", 0.8593, 0.9142, 0.6775], ["O", "1a", 0.9074, 0.6347, 0.0761]], "relaxed_in": "r²SCAN", "starting_structure": "a guess, made by putting other elements into another crystal's structure, and relaxing or resizing it with learned potentials"}, "ground_state": {"method": "r²SCAN", "program": "dft", "energy_above_hull_meV_per_atom": 0, "band_gap_eV": 4.33, "band_gap_with_spin_orbit_eV": 3.92, "magnetic_order": "none"}, "notes_on_the_results": {"notes": ["At their nearest, the two edges' k-points lie 0.28 Å⁻¹ apart."]}, "run_times": {"this_property": ["HSE06 single point with band energies, 2 runs (19 atoms): 14 s (18 k-points, bands at 4 k-points) and 46 s (24 k-points, bands at 8 k-points) on 16 vCPUs.", "HSE06+SOC single point with band energies (19 atoms, 18 k-points, bands at 4 k-points): 6.8 min on 16 vCPUs (Intel Xeon).", "Together these used 2.1 vCPU-hours."]}}